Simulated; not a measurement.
{"reaction": "HfI4 + Si(OH)(OSiH3)3 → Hf(OSi(OSiH3)3)I3 + HI", "site": "Si(OH)(OSiH3)3 stands for a lone silanol. The surface is silica.", "what": "Exchange. It breaks Hf–I and H–O, and makes Hf–O and H–I.", "about": "In area-selective deposition, unwanted growth often starts at a few sites or flaws of the surface that should stay bare. This is one first reaction at such a site, of a precursor, a fragment of one, an inhibitor, a co-reactant or a by-product. The second reactant is a small molecule that stands for one site of a surface, and its other groups only cap the bonds that would go on into the solid. It's free in the gas, so it lacks the solid's stiffness, crowding and neighbouring sites, and a cap that bends round and binds can set a value or a trend. Each molecule is taken as a monomer, though some dimerise, as many of Al's do. The entropies and rates are those of two free molecules, so they don't give a chance of sticking to a surface. The reaction was listed by rule, so the same pair may react faster in another way, and its molecules may never have been made. A complex may be held by a cap, and needn't be the lowest. Formulas show which atoms were joined at the start, and no multiple bonds.", "method": {"program": "PySCF 2.15.1, in Gaussian basis sets with density fitting. Elements beyond Kr have scalar-relativistic core potentials, and lighter ones no relativity.", "search": "The learned potential OrbMol-v2 searched each molecule's shapes, conformers and spins. It sought the path from random guesses with the bonds half made, and by drawing the free molecules together, and followed each saddle down on both sides. Isomers of one complex are taken to interconvert freely.", "structures": "The lowest few forms of each molecule and the lowest path's saddles were relaxed in ωB97X-D3(BJ), in def2-TZVP with def2-SVP on C and H. So were that path's intermediates, and the reactants' complex and the deepest one where the potential binds them by over 34 kJ/mol, in one whole spin. That functional also gave the harmonic vibrations (by finite differences), the dipoles, the Mayer bond orders and the Hirshfeld charges, whose free atoms are spherical, spin-restricted Hartree–Fock ones.", "energies": "Single points on those structures in def2-TZVPD, with no counterpoise correction. ωB97M-V is the main method, and each molecule has the spin that is lowest in it. Open shells are unrestricted, and so is a singlet saddle, pair's complex or molecule with a partly filled d shell, where ωB97X-D3(BJ) finds that lower. Those states were tested for stability only in that functional, from which the others start. The d⁰ molecules of Cr, Ru and Os were tested too, unless a doubt says otherwise, but are taken as open shells only where all four functionals prefer that by 8 kJ/mol or more, since exact exchange favours it. Other singlet molecules are restricted and untested. r²SCAN has no exact exchange, and usually puts barriers too low. Spin–orbit coupling is left out, but for the levels of free O, OH and halogen atoms, which are from separate first-order PBE0 runs in our DFT code.", "thermal_terms": "Ideal gases at 1 bar, of rigid rotors with unscaled harmonic vibrations, each in one conformer. The entropy of modes under about 100 cm⁻¹ is damped by Grimme's formula. All the methods share these terms.", "rates": "Transition-state theory from the free reactants over each saddle, with Eckart's tunnelling. That is in series with their meeting, as hard spheres 5 Å across, and with the products' parting, by detailed balance with such a meeting (or for a single product, with its falling apart at kT/h). They're forward rates, in the limit of high pressure, with any complex in a steady state. An error of 10 kJ/mol changes one eightfold at 300 °C. The shared entropies' error can be tenfold too, and isn't in the spread."}, "known_errors": ["Against measurements on small molecules, ωB97M-V missed three of our five marks. Its reaction enthalpies are off by 7 kJ/mol on average (8%) in 27 cases with no transition metal, which passed, and by 20 (24%) in 14 with one, which missed. Its 16 rates of abstraction are off threefold on average, which passed. Its 12 other rates are off twentyfold, and their changes between like cases by 106%, which missed. The worst are its only two of transition metals: Ti(NMe2)4 with NH3 is ten million times too slow, for no known reason, and Fe(CO)4 with H2, which changes spin, 20,000 times too fast. Its 20 activation energies are off by 7 kJ/mol (42%), which missed. In that order CCSD(T), which lacks that Ti case, is off by 6%, 16%, elevenfold, eightfold and 21%. Four more cases have no calculated rate. Nearly all the rates are of silanes and germanes, and none is of Mo, W, Ru, Rh or Ir, nor of an exchange between centres, a silylation, an addition to an oxo or a transfer of O.", "In 47 random cases with a rate, most of them small, a separate search from other random starts gave one over ten times higher in 1 (2%), by 300,000 times, and over ten times lower in 2.", "DFT refines only the potential's lowest saddle for a stage, unless that fails. ", "No site's model was checked against a measurement on a surface. So a small difference between two sites may be chance."], "molecules": {"HfI4": {"spin": "singlet", "reacting_bonds": ["Hf–I 2.64 Å, order 1.26"], "charges_e": ["Hf +0.39"], "dipole_D": 0.0, "symmetry_number": 12}, "Si(OH)(OSiH3)3": {"spin": "singlet", "reacting_bonds": ["H–O 0.96 Å, order 0.93"], "dipole_D": 0.85, "symmetry_number": 1}, "Hf(OSi(OSiH3)3)I3": {"spin": "singlet", "reacting_bonds": ["Hf–O 1.90 Å, order 1.13"], "charges_e": ["Hf +0.54"], "dipole_D": 1.0, "symmetry_number": 1}, "HI": {"spin": "singlet", "reacting_bonds": ["H–I 1.61 Å, order 0.99"], "dipole_D": 0.51, "symmetry_number": 1}}, "reaction_enthalpy_at_298_K_kJ_mol": {"ωB97M-V": -42.5, "PW6B95-D3(BJ)": -39.5, "PBE0-D3(BJ)": -30.8, "r²SCAN-D4": -31.3, "range": "11.7 kJ/mol, 32% of their mean size", "signs": "agree"}, "of_which_zero_point_kJ_mol": -10.6, "reaction_entropy_at_298_K_J_mol_K": -43.4, "ωB97M-V_reaction_free_energy_at_1_bar_kJ_mol": {"100 °C": -26.1, "200 °C": -21.7, "300 °C": -17.4, "400 °C": -13.1}, "paths": [{"whole_spin": "singlet", "tries": 224, "path": "The lowest that one search found. A lower one may exist.", "another_search": "Those tries were in two searches, and the other's path is 1.0 powers of ten slower at 300 °C in ωB97M-V.", "stages": [{"imaginary_mode_cm-1": "701i", "enthalpy_over_the_free_reactants_at_298_K_kJ_mol": {"ωB97M-V": -23.6, "PW6B95-D3(BJ)": -30.9, "PBE0-D3(BJ)": -20.7, "r²SCAN-D4": -12.2, "range": "18.7 kJ/mol, 86% of their mean size", "signs": "agree"}, "of_which_zero_point_kJ_mol": -8.0, "entropy_at_298_K_J_mol_K": -231.2, "parting": ["Hf–I 3.06 Å, order 0.48", "H–O 1.49 Å, order 0.17"], "forming": ["Hf–O 2.10 Å, order 0.70", "H–I 1.73 Å, order 0.72"], "other_bonds_between_the_two": ["Hf–O 2.32 Å, order 0.31"], "charge_on_the_first_reactants_atoms_e": 0.08, "structure_Å": "Hf 0.00 0.00 0.00; I -1.55 -1.97 -0.93; I 1.99 -0.11 -1.80; I 1.24 -1.07 2.15; I -2.28 0.83 1.86; O -0.98 1.68 -0.79; H -1.99 1.51 0.30; Si -0.03 2.91 -0.33; O -0.79 4.05 0.49; Si -1.07 4.60 2.03; H -0.70 6.03 2.08; H -0.23 3.82 2.98; H -2.50 4.43 2.35; O 0.92 2.00 0.71; Si 2.30 2.36 1.62; H 3.42 1.55 1.11; H 2.53 3.81 1.38; H 2.01 2.11 3.04; O 0.85 3.56 -1.50; Si 1.25 3.42 -3.10; H 0.39 2.40 -3.75; H 1.01 4.75 -3.72; H 2.68 3.06 -3.21"}], "lowest_complexes_found": [{"what": "the reactants' complex", "enthalpy_over_the_free_reactants_at_298_K_kJ_mol": {"ωB97M-V": -90.0, "PW6B95-D3(BJ)": -97.4, "PBE0-D3(BJ)": -79.1, "r²SCAN-D4": -60.9, "range": "36.5 kJ/mol, 45% of their mean size", "signs": "agree"}, "entropy_at_298_K_J_mol_K": -227.8, "parting": ["Hf–I 2.77 Å, order 1.04", "H–O 0.97 Å, order 0.88"], "forming": ["Hf–O 2.34 Å, order 0.35", "H–I 2.91 Å, order 0.00"], "other_bonds_between_the_two": ["Hf–O 2.34 Å, order 0.28"], "charge_on_the_first_reactants_atoms_e": -0.19}]}], "rates": {"°C": [100, 200, 300, 400], "log10_rate_constant_cm3_per_molecule_and_s": {"ωB97M-V": [-15.2, -15.6, -15.9, -16.0], "PW6B95-D3(BJ)": [-14.1, -14.8, -15.2, -15.5], "PBE0-D3(BJ)": [-15.6, -16.0, -16.2, -16.3], "r²SCAN-D4": [-16.8, -16.9, -16.9, -16.9], "range": [2.7, 2.1, 1.7, 1.4]}, "ωB97M-V_log10_chance_per_collision": [-5.4, -5.9, -6.3, -6.4], "ωB97M-V_limited_at_300_°C_by": "a saddle", "ωB97M-V_tunnelling_factor_at_the_highest_saddle": [1.0, 1.0, 1.0, 1.0]}, "doubts": ["Some of these results are doubtful; see the notes after them."], "notes_on_the_results": {"doubts": ["The highest saddle is also held by another of the model's groups (Hf–O 2.32 Å, order 0.31). Unless that is a neighbouring group of the site itself, a surface may not offer it, so the saddle may lie too low.", "Its highest saddle lies below the free reactants in electronic energy, where transition-state theory overstates the rate. No barrier was sought on the way into the complex before it."]}, "run_times": ["search over shapes, conformers and spins, with the learned potential OrbMol-v2, 4 runs (2 to 21 atoms): 7 to 106 s each on 4 vCPUs (AMD EPYC, Intel Xeon).", "ωB97X-D3(BJ) relaxations and vibrations, and single points in four functionals, in PySCF (5 atoms): 308 s on 8 vCPUs (AMD EPYC).", "ωB97X-D3(BJ) relaxations and vibrations, and single points in four functionals, in PySCF (18 atoms): 841 s on 16 vCPUs (AMD EPYC).", "ωB97X-D3(BJ) relaxations and vibrations, and single points in four functionals, in PySCF (21 atoms): 6,589 s on 32 vCPUs (AMD EPYC).", "ωB97X-D3(BJ) relaxations and vibrations, and single points in four functionals, in PySCF (2 atoms): 11 s on 4 vCPUs (AMD EPYC).", "search for a reaction's path, with the learned potential OrbMol-v2, 2 runs (23 atoms): 613 to 644 s each on 16 vCPUs (AMD EPYC).", "ωB97X-D3(BJ) saddle search and vibrations, and single points in four functionals, in PySCF, 2 runs (23 atoms): 5,141 to 5,268 s each on 32 vCPUs (Intel Xeon).", "ωB97X-D3(BJ) relaxation of a complex, its vibrations, and single points in four functionals, in PySCF, 2 runs (23 atoms): 7,055 to 7,918 s each on 32 vCPUs (AMD EPYC, Intel Xeon)."]}